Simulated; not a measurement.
{"material": "P-3m1 Sb₂Te(0001) on C2/m In₂Ge₂O₇(010)", "family": "metals on semiconductors and insulators", "design": {"substrate": "In2Ge2O7", "film": "Sb2Te", "fit": 1}, "method": "One abrupt interface between two stoichiometric slabs in vacuum, at 0 K, with the film strained to the substrate. Indices are on the axes of each space group's standard setting. Each crystal was relaxed beforehand in r²SCAN+rVV10 in VASP. The learned potential PET-MAD ranked its faces and endings, and with D3 chose the arrangement, and but for magnetic metals and some other magnets set the film's thinning and inner displacements and each slab's far face, which DFT holds as they are. r²SCAN+rVV10 in our DFT code (PAW, 480 eV, dipole correction) relaxed up to 6 Å on each side of the interface, and the same atoms of each slab alone, for up to three pairs of endings. The values are those of the pair with the highest work of separation less the cost of its two cuts, which is the potential's less what the bare slabs gain in DFT. Band edges are those of the unstrained bulk crystals in HSE06, plus any spin–orbit shift from r²SCAN in VASP, lined up by the atoms' potentials in each slab's middle, and followed to the interface along any field there.", "check_against_measurements": {"summary": "The barriers were compared with published measurements on 249 pairs, whatever face was measured and with a pair's two barriers related by its measured gap, and were 0.45 eV off for electrons and 0.53 for holes (root mean square), with the largest misses on wide gaps. Their differences between two substrates under one metal beat predicting none, though for electrons only narrowly without the gaps of over 5 eV, but those between two metals on one substrate didn't: they were 0.44 eV off against 0.38, though 70% of those measured at 0.2 eV or more had the right sign. The works were compared with those of 62 pairs, mostly from liquid drops on ceramics or glass and then raised by 28% (the median by which the solid metals' calculated surface energies exceed their liquids' measured surface tensions), and were 0.76 J/m² too high on average, most of all on nitrides, SiC and diamond, and their differences were worse than predicting none (1.04 against 0.54 J/m²). The dipole is unchecked. Where two metals' barriers were calculated to differ by 0.65 eV or more, the measured difference was typically a third of that, so a ranking of metals is the calculation's, and may not hold in real contacts. The 25 electron barriers that were calculated at 0.6 eV or less, with 1.5 eV or more for holes, were 0.5 eV too low on average. About a fifth of the library was added after this comparison: most of its magnets, ordered alloys and semimetals, every crystal of over 24 atoms, and those with Pr, Nd or a noble gas. Eleven electron barriers with those metals, seven of them Cr's, were then 0.77 eV off, or 0.43 without Cr on BN, which was 2.2 eV too low. Three more were stopped unfinished.", "properties": {"electron barrier": {"bar": "missed, with an error in a change of substrate of 0.63 eV, against a bar of 0.40 and 1.31 for predicting no change", "least_change_taken_as_resolved": "0.65 eV"}, "hole barrier": {"bar": "missed, with an error in a change of substrate of 0.80 eV, against a bar of 0.40 and 1.71 for predicting no change", "least_change_taken_as_resolved": "0.8 eV"}}, "failed": {"a barrier's change between two metals on one substrate": "an error of 0.44 eV, against a bar of 0.40 and 0.38 for predicting no change", "work of separation": "an error in a change of 1.04 J/m², against a bar of 0.45 and 0.54 for predicting no change"}}, "known_limit": "Against measurements of liquid metals on crystals with a gap, this method's works of separation did worse than predicting no change. They are those of ideal, clean faces, and can be many times the measured ones, above all on diamond, SiC and nitrides.", "warnings": ["Nothing tests how far the two crystals would react in time, or whether this interface could be grown. Other faces, endings or oxygen contents can give very different values."], "caution": "Some of these results are doubtful; see the notes after them.", "substrate": {"formula": "In2Ge2O7", "space_group": "C2/m", "lattice_lengths_A": [6.693, 8.808, 4.938], "face": "(010)", "cells_in_the_ending": 1, "outer_planes_before_relaxing": "InO₂, Ge₂O₃ at 1.7 Å", "on_the_relaxed_bare_face": "each element's outermost atom lies at a depth of 0.0 Å for O, 0.2 Å for In and 1.5 Å for Ge", "hse06_gap_eV": 3.88, "r2scan_rvv10_gap_without_spin_orbit_coupling_eV": 2.72, "spin_orbit_coupling_included": true, "bare_ionisation_energy_eV": 8.25, "bare_electron_affinity_eV": 4.38}, "film": {"formula": "Sb2Te", "space_group": "P-3m1", "lattice_lengths_A": [4.316, 4.316, 17.768], "face": "(0001)", "cells_in_the_ending": 1, "outer_planes_before_relaxing": "Sb, Sb at 1.5 Å", "on_the_relaxed_bare_face": "each element's outermost atom lies at a depth of 0.0 Å for Sb and 7.9 Å for Te", "note": "The lattice lengths are the unstrained crystal's, and the bare levels the strained film's.", "bare_work_function_eV": 4.38}, "fit": "6 cells of Sb₂Te(0001) on 3 of In₂Ge₂O₇(010), with [1-100] along [101], in 96.9 Å² and 219 atoms; the film is strained by +1.8% and −1.7% in the plane and +0.2% along its normal", "values": {"electron_barrier_eV": 0.81, "hole_barrier_eV": 3.07, "work_of_separation_J_per_m2": 0.62, "shortest_distance_across_A": 2.16, "interface_dipole_eV": -0.81}, "standard_errors": {"electron_barrier_eV": 0.06, "hole_barrier_eV": 0.06, "interface_dipole_eV": 0.06}, "definitions": {"electron_barrier_eV": "The substrate's conduction edge less the Fermi level.", "hole_barrier_eV": "The Fermi level less the substrate's valence edge.", "work_of_separation_J_per_m2": "The energy to part the interface into two relaxed slabs, with the film still strained.", "shortest_distance_across_A": "The shortest distance between an atom of the substrate and one of the film.", "interface_dipole_eV": "How far joining raises the film's levels against the substrate's, from where a common vacuum level puts them.", "standard_errors": "Rough allowances for tied endings, a field in a slab, charge in r²SCAN's bands or a semimetal's gap on the k-mesh. They aren't statistical, and leave out the method's own error."}, "search": ["the learned potential PET-MAD, with D3's dispersion, relaxed 32 placings of 2 pairs of endings, and has a work of separation of 0.64 J/m² for this one", "In₂Ge₂O₇ ends, before relaxing and in one cell of its face, in InO₂, Ge₂O₃ at 1.7 Å", "Sb₂Te ends, before relaxing and in one cell of its face, in Sb, Sb at 1.5 Å"], "other_endings": ["in the same DFT with Sb₂Te ending in Te, Sb at 1.7 Å, which ranks 0.12 J/m² behind: electron barrier 0.85 eV, hole barrier 3.03 eV, dipole −0.76 eV and work of separation 0.51 J/m², with a bare work function of 4.46 eV for Sb₂Te and Te–O nearest across (its joined cell's furthest atom, of O, moved 0.58 Å)"], "bonding": "shortest distance across 2.16 Å (Sb–O, the film's atom first); contacts within 1.17 times their covalent radii and 0.7 Å of both atoms' shortest: Sb–O 1.0 per nm² at 2.16 Å, Sb–In 4.1 per nm² at 2.82–3.08 Å", "structure": {"cell_A": [[3.51, 6.539, 0.0], [-11.305, 6.539, 0.0], [0.0, 0.0, 51.84]], "symbols": "In O O Ge Ge O O O O O In In O O Ge Ge O O O O O In In O O Ge Ge O O O O O In In O O Ge Ge O O O O O In In O O Ge Ge O O O O O In In O O Ge Ge O O O O O In In O O Ge Ge O O O O O In In O O Ge Ge O O O O O In In O O Ge Ge O O O O O In In O O Ge Ge O O O O O In In O O Ge Ge O O O O O In In O O Ge Ge O O O O O In In O O Ge Ge O O O O O In In O O Ge Ge O O O O O In In O O Ge Ge O O O O O In Te Sb Te Sb Te Sb Sb Sb Sb Te Sb Te Sb Te Sb Sb Sb Sb Te Sb Te Sb Te Sb Sb Sb Sb Te Sb Te Sb Te Sb Sb Sb Sb Te Sb Te Sb Te Sb Sb Sb Sb Te Sb Te Sb Te Sb Sb Sb Sb", "substrate_atoms": 165, "positions_from_the_learned_potential_A": [[-5.65, 3.27, 7.02], [-5.65, 8.39, 6.81], [-7.08, 4.69, 6.81], [-7.99, 5.06, 8.28], [-4.74, 8.02, 8.28], [-3.9, 6.54, 7.89], [-5.85, 10.54, 8.58], [-3.37, 9.08, 8.57], [-7.03, 5.07, 9.76], [-5.7, 8.01, 9.76], [-5.65, 3.27, 10.18], [-1.43, 6.54, 11.12], [-6.41, 11.38, 11.4], [-2.82, 8.24, 11.4], [-3.82, 8.27, 12.84], [-5.4, 11.34, 12.84], [-4.61, 9.81, 12.84], [-5.15, 7.13, 12.84], [-7.58, 5.95, 12.84], [-2.85, 8.24, 14.3], [-6.37, 11.38, 14.3], [-1.43, 6.54, 14.54], [-2.14, 9.81, 15.54], [-5.66, 8.11, 15.78], [-7.07, 4.97, 15.78], [-8.04, 5.0, 17.24], [-4.69, 8.07, 17.24], [-3.9, 6.54, 17.24], [-5.86, 10.4, 17.24], [-3.36, 9.22, 17.24], [-7.07, 4.97, 18.71], [-5.66, 8.11, 18.71], [-2.14, 9.81, 18.95], [-1.43, 6.54, 19.94], [-6.37, 11.38, 20.18], [-2.85, 8.24, 20.18], [-3.82, 8.27, 21.65], [-5.4, 11.34, 21.65], [-4.61, 9.81, 21.65], [-5.15, 7.13, 21.65], [-7.58, 5.95, 21.65], [-2.83, 8.22, 23.1], [-6.39, 11.39, 23.1], [-1.42, 6.51, 23.33], [-2.18, 9.8, 24.29], [-5.74, 8.18, 24.6], [-7.08, 5.07, 24.73], [-8.0, 5.08, 26.23], [-4.77, 8.01, 26.05], [-8.78, 6.59, 26.66], [-5.87, 10.54, 26.03], [-3.32, 8.99, 25.94], [-7.03, 4.7, 27.66], [-5.6, 8.17, 27.59], [-2.12, 9.69, 27.51], [-7.08, 9.81, 7.02], [0.71, 1.85, 6.81], [-8.51, 11.22, 6.81], [1.89, 5.06, 8.28], [-9.68, 8.02, 8.28], [-8.84, 6.54, 7.89], [0.51, 4.0, 8.58], [-8.31, 9.08, 8.57], [-8.46, 11.6, 9.76], [0.67, 1.47, 9.76], [-7.08, 9.81, 10.18], [-6.37, 6.54, 11.12], [-0.04, 4.84, 11.4], [-7.75, 8.24, 11.4], [-8.76, 8.27, 12.84], [0.96, 4.81, 12.84], [1.76, 3.27, 12.84], [-10.09, 7.13, 12.84], [2.29, 5.95, 12.84], [-7.79, 8.24, 14.3], [-0.01, 4.84, 14.3], [-6.37, 6.54, 14.54], [-7.08, 9.81, 15.54], [0.71, 1.57, 15.78], [-8.5, 11.5, 15.78], [1.83, 5.0, 17.24], [-9.63, 8.07, 17.24], [-8.84, 6.54, 17.24], [0.5, 3.86, 17.24], [-8.3, 9.22, 17.24], [-8.5, 11.5, 18.71], [0.71, 1.57, 18.71], [-7.08, 9.81, 18.95], [-6.37, 6.54, 19.94], [-0.01, 4.84, 20.18], [-7.79, 8.24, 20.18], [-8.76, 8.27, 21.65], [0.96, 4.81, 21.65], [1.76, 3.27, 21.65], [-10.09, 7.13, 21.65], [2.29, 5.95, 21.65], [-7.82, 8.23, 23.13], [0.02, 4.84, 23.12], [-6.37, 6.55, 23.36], [-7.1, 9.84, 24.33], [0.68, 1.47, 24.76], [-8.45, 11.56, 24.69], [1.9, 5.01, 26.15], [-9.68, 8.05, 26.24], [1.24, 6.58, 26.51], [0.46, 4.03, 25.97], [-8.34, 9.2, 26.03], [-8.52, 11.31, 27.7], [0.7, 1.88, 27.71], [-7.02, 9.74, 27.62], [-0.71, 3.27, 7.02], [-0.72, 8.39, 6.81], [-2.14, 4.69, 6.81], [-3.05, 5.06, 8.28], [0.19, 8.02, 8.28], [1.04, 6.54, 7.89], [-4.43, 4.0, 8.58], [-1.94, 2.54, 8.57], [-2.09, 5.07, 9.76], [-0.76, 8.01, 9.76], [-0.71, 3.27, 10.18], [-0.0, 0.0, 11.12], [-4.98, 4.84, 11.4], [-1.39, 1.7, 11.4], [-2.39, 1.73, 12.84], [-3.97, 4.81, 12.84], [-3.18, 3.27, 12.84], [-0.21, 7.13, 12.84], [-2.64, 5.95, 12.84], [-1.42, 1.7, 14.3], [-4.95, 4.84, 14.3], [3.51, 6.54, 14.54], [-0.71, 3.27, 15.54], [-0.72, 8.11, 15.78], [-2.13, 4.97, 15.78], [-3.11, 5.0, 17.24], [0.25, 8.07, 17.24], [1.04, 6.54, 17.24], [-4.44, 3.86, 17.24], [-1.93, 2.68, 17.24], [-2.13, 4.97, 18.71], [-0.72, 8.11, 18.71], [-0.71, 3.27, 18.95], [3.51, 6.54, 19.94], [-4.95, 4.84, 20.18], [-1.42, 1.7, 20.18], [-2.39, 1.73, 21.65], [-3.97, 4.81, 21.65], [-3.18, 3.27, 21.65], [-0.21, 7.13, 21.65], [-2.64, 5.95, 21.65], [-1.38, 1.69, 23.09], [-5.01, 4.83, 23.08], [-11.29, 6.55, 23.35], [-0.71, 3.26, 24.3], [-0.69, 7.95, 24.67], [-2.18, 4.94, 24.52], [-3.17, 5.03, 25.97], [0.27, 7.99, 26.13], [-4.25, 6.38, 25.86], [-4.43, 3.8, 25.9], [-1.9, 2.6, 25.95], [-2.28, 5.0, 27.45], [-0.59, 8.24, 27.62], [-0.83, 3.43, 27.53], [-3.91, 4.06, 45.03], [-6.39, 4.08, 43.36], [-1.61, 8.47, 41.39], [-3.98, 4.16, 39.48], [-6.46, 4.16, 37.79], [-1.62, 8.49, 35.22], [-3.99, 4.13, 33.7], [-6.43, 4.34, 31.51], [-1.7, 8.66, 30.18], [-7.68, 6.24, 45.03], [-10.16, 6.26, 43.36], [-5.38, 10.65, 41.39], [-7.75, 6.34, 39.48], [-10.22, 6.34, 37.79], [-5.39, 10.67, 35.22], [-7.75, 6.33, 33.72], [-10.33, 6.33, 31.17], [-5.43, 10.66, 29.97], [-4.04, 8.42, 45.03], [-6.52, 8.44, 43.36], [-5.25, 6.29, 41.39], [-4.11, 8.52, 39.48], [-6.58, 8.52, 37.79], [-5.26, 6.31, 35.22], [-4.12, 8.49, 33.7], [-6.61, 8.46, 31.43], [-5.36, 6.43, 29.71], [-0.14, 1.88, 45.03], [-2.62, 1.9, 43.36], [2.16, 6.29, 41.39], [-0.21, 1.98, 39.48], [-2.69, 1.98, 37.79], [2.15, 6.31, 35.22], [-0.22, 1.97, 33.71], [-2.6, 1.82, 31.41], [2.15, 6.25, 29.42], [-7.81, 10.6, 45.03], [1.02, 4.08, 43.36], [-9.02, 8.47, 41.39], [-7.88, 10.7, 39.48], [0.95, 4.16, 37.79], [-9.03, 8.49, 35.22], [-7.85, 10.68, 33.71], [1.17, 4.17, 31.27], [-9.02, 8.51, 29.69], [-0.27, 6.24, 45.03], [-2.75, 6.26, 43.36], [-1.48, 4.11, 41.39], [-0.34, 6.34, 39.48], [-2.82, 6.34, 37.79], [-1.49, 4.13, 35.22], [-0.34, 6.33, 33.71], [-2.98, 6.41, 31.42], [-1.47, 4.12, 30.18]], "relaxed_positions_A": [[-5.65, 3.27, 7.02], [-5.65, 8.39, 6.81], [-7.08, 4.69, 6.81], [-7.99, 5.06, 8.28], [-4.74, 8.02, 8.28], [-3.9, 6.54, 7.89], [-5.85, 10.54, 8.58], [-3.37, 9.08, 8.57], [-7.03, 5.07, 9.76], [-5.7, 8.01, 9.76], [-5.65, 3.27, 10.18], [-1.43, 6.54, 11.12], [-6.41, 11.38, 11.4], [-2.82, 8.24, 11.4], [-3.82, 8.27, 12.84], [-5.4, 11.34, 12.84], [-4.61, 9.81, 12.84], [-5.15, 7.13, 12.84], [-7.58, 5.95, 12.84], [-2.85, 8.24, 14.3], [-6.37, 11.38, 14.3], [-1.43, 6.54, 14.54], [-2.14, 9.81, 15.54], [-5.66, 8.11, 15.78], [-7.07, 4.97, 15.78], [-8.04, 5.0, 17.24], [-4.69, 8.07, 17.24], [-3.9, 6.54, 17.24], [-5.86, 10.4, 17.24], [-3.36, 9.22, 17.24], [-7.07, 4.97, 18.71], [-5.66, 8.11, 18.71], [-2.14, 9.81, 18.95], [-1.43, 6.54, 19.94], [-6.37, 11.38, 20.18], [-2.85, 8.24, 20.18], [-3.82, 8.27, 21.65], [-5.4, 11.34, 21.65], [-4.61, 9.81, 21.65], [-5.15, 7.13, 21.65], [-7.58, 5.95, 21.65], [-2.82, 8.23, 23.09], [-6.39, 11.39, 23.1], [-1.43, 6.51, 23.34], [-2.19, 9.81, 24.3], [-5.74, 8.22, 24.57], [-7.1, 5.08, 24.72], [-8.02, 5.1, 26.23], [-4.74, 8.0, 26.0], [-8.76, 6.64, 26.62], [-5.91, 10.57, 26.05], [-3.33, 9.03, 25.95], [-7.05, 4.72, 27.66], [-5.58, 8.1, 27.52], [-2.13, 9.7, 27.54], [-7.08, 9.81, 7.02], [0.71, 1.85, 6.81], [-8.51, 11.22, 6.81], [1.89, 5.06, 8.28], [-9.68, 8.02, 8.28], [-8.84, 6.54, 7.89], [0.51, 4.0, 8.58], [-8.31, 9.08, 8.57], [-8.46, 11.6, 9.76], [0.67, 1.47, 9.76], [-7.08, 9.81, 10.18], [-6.37, 6.54, 11.12], [-0.04, 4.84, 11.4], [-7.75, 8.24, 11.4], [-8.76, 8.27, 12.84], [0.96, 4.81, 12.84], [1.76, 3.27, 12.84], [-10.09, 7.13, 12.84], [2.29, 5.95, 12.84], [-7.79, 8.24, 14.3], [-0.01, 4.84, 14.3], [-6.37, 6.54, 14.54], [-7.08, 9.81, 15.54], [0.71, 1.57, 15.78], [-8.5, 11.5, 15.78], [1.83, 5.0, 17.24], [-9.63, 8.07, 17.24], [-8.84, 6.54, 17.24], [0.5, 3.86, 17.24], [-8.3, 9.22, 17.24], [-8.5, 11.5, 18.71], [0.71, 1.57, 18.71], [-7.08, 9.81, 18.95], [-6.37, 6.54, 19.94], [-0.01, 4.84, 20.18], [-7.79, 8.24, 20.18], [-8.76, 8.27, 21.65], [0.96, 4.81, 21.65], [1.76, 3.27, 21.65], [-10.09, 7.13, 21.65], [2.29, 5.95, 21.65], [-7.82, 8.24, 23.12], [0.02, 4.84, 23.12], [-6.37, 6.56, 23.37], [-7.12, 9.84, 24.34], [0.69, 1.49, 24.74], [-8.47, 11.56, 24.66], [1.89, 4.99, 26.13], [-9.71, 8.07, 26.25], [1.28, 6.59, 26.43], [0.42, 4.05, 25.99], [-8.4, 9.27, 26.06], [-8.51, 11.37, 27.7], [0.61, 1.85, 27.68], [-7.0, 9.68, 27.64], [-0.71, 3.27, 7.02], [-0.72, 8.39, 6.81], [-2.14, 4.69, 6.81], [-3.05, 5.06, 8.28], [0.19, 8.02, 8.28], [1.04, 6.54, 7.89], [-4.43, 4.0, 8.58], [-1.94, 2.54, 8.57], [-2.09, 5.07, 9.76], [-0.76, 8.01, 9.76], [-0.71, 3.27, 10.18], [-0.0, 0.0, 11.12], [-4.98, 4.84, 11.4], [-1.39, 1.7, 11.4], [-2.39, 1.73, 12.84], [-3.97, 4.81, 12.84], [-3.18, 3.27, 12.84], [-0.21, 7.13, 12.84], [-2.64, 5.95, 12.84], [-1.42, 1.7, 14.3], [-4.95, 4.84, 14.3], [3.51, 6.54, 14.54], [-0.71, 3.27, 15.54], [-0.72, 8.11, 15.78], [-2.13, 4.97, 15.78], [-3.11, 5.0, 17.24], [0.25, 8.07, 17.24], [1.04, 6.54, 17.24], [-4.44, 3.86, 17.24], [-1.93, 2.68, 17.24], [-2.13, 4.97, 18.71], [-0.72, 8.11, 18.71], [-0.71, 3.27, 18.95], [3.51, 6.54, 19.94], [-4.95, 4.84, 20.18], [-1.42, 1.7, 20.18], [-2.39, 1.73, 21.65], [-3.97, 4.81, 21.65], [-3.18, 3.27, 21.65], [-0.21, 7.13, 21.65], [-2.64, 5.95, 21.65], [-1.38, 1.69, 23.08], [-5.02, 4.82, 23.06], [-11.29, 6.55, 23.35], [-0.71, 3.26, 24.31], [-0.68, 7.97, 24.64], [-2.18, 4.9, 24.48], [-3.18, 5.04, 25.93], [0.27, 7.99, 26.1], [-4.15, 6.43, 25.58], [-4.48, 3.85, 25.92], [-1.93, 2.62, 25.94], [-2.31, 5.03, 27.42], [-0.62, 8.22, 27.58], [-0.88, 3.44, 27.56], [-3.87, 4.0, 45.1], [-6.35, 4.02, 43.43], [-1.57, 8.41, 41.47], [-3.94, 4.1, 39.55], [-6.42, 4.1, 37.86], [-1.58, 8.43, 35.3], [-3.92, 4.05, 33.73], [-6.38, 4.28, 31.57], [-1.63, 8.63, 30.19], [-7.64, 6.18, 45.1], [-10.12, 6.2, 43.43], [-5.34, 10.59, 41.47], [-7.71, 6.28, 39.55], [-10.18, 6.28, 37.86], [-5.35, 10.61, 35.3], [-7.71, 6.28, 33.79], [-10.32, 6.32, 31.09], [-5.39, 10.61, 29.98], [-4.0, 8.36, 45.1], [-6.48, 8.38, 43.43], [-5.21, 6.23, 41.47], [-4.07, 8.46, 39.55], [-6.54, 8.46, 37.86], [-5.22, 6.25, 35.3], [-4.06, 8.45, 33.78], [-6.56, 8.44, 31.5], [-5.31, 6.35, 29.79], [-0.1, 1.82, 45.1], [-2.58, 1.84, 43.43], [2.2, 6.23, 41.47], [-0.17, 1.92, 39.55], [-2.65, 1.92, 37.86], [2.19, 6.25, 35.3], [-0.17, 1.93, 33.78], [-2.55, 1.82, 31.49], [2.22, 6.24, 29.23], [-7.77, 10.54, 45.1], [1.06, 4.02, 43.43], [-8.98, 8.41, 41.47], [-7.84, 10.64, 39.55], [0.99, 4.1, 37.86], [-8.99, 8.43, 35.3], [-7.81, 10.62, 33.78], [1.27, 4.24, 31.23], [-8.9, 8.51, 29.76], [-0.23, 6.18, 45.1], [-2.71, 6.2, 43.43], [-1.44, 4.05, 41.47], [-0.3, 6.28, 39.55], [-2.78, 6.28, 37.86], [-1.45, 4.07, 35.3], [-0.29, 6.28, 33.78], [-2.93, 6.38, 31.47], [-1.42, 4.11, 30.24]], "largest_force_eV_per_A": 0.047}, "notes_on_the_results": {"warnings": ["Sb₂Te has few states at its Fermi level, which its faces, strain or doping can therefore move, and it's calculated without spin–orbit coupling. On this k-mesh its slab shows a gap of 0.13 eV, within which that level is unsure, and the standard errors allow half of it."]}, "run_times": ["structure search with the learned potential PET-MAD and D3 (219 atoms): 750 s on 16 vCPUs (AMD EPYC).", "r²SCAN+rVV10 potentials and edges of a bulk crystal in our DFT code (11 atoms): 6 s on 16 vCPUs (AMD EPYC).", "HSE06 band edges of a bulk crystal in our DFT code (11 atoms): 14 s on 16 vCPUs (Intel Xeon).", "r²SCAN+rVV10 relaxation of a slab in our DFT code, 5 runs (54 to 219 atoms): 104 to 1,343 s each on 16 vCPUs (Intel Xeon).", "r²SCAN+rVV10 single point of a slab in our DFT code, 3 runs (165 to 219 atoms): 166 to 1,387 s each on 60 vCPUs (AMD EPYC, Intel Xeon).", "r²SCAN+rVV10 single point of a slab in our DFT code, 2 runs (54 atoms): 125 to 126 s each on 16 vCPUs (Intel Xeon)."]}